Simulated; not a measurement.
{"formula": "Ba3Al10GeO20", "space_group": "C2/m", "property": "Raman spectrum", "method": {"name": "harmonic modes at Γ, from force constants, Born charges and Raman tensors by perturbation theory in r²SCAN, with Placzek's formula for a powder's areas at 532 nm and 300 K, off resonance", "program": "The DFT code, with our own scripts for the modes, their symmetries and their areas", "known_error": "In our tests on 40 insulators, half of 110 measured Raman lines were met within 1.4%, and nine in ten within 7%; the line of largest area was the one that is measured strongest in 8 of 10 crystals (whose spectra we took from memory), and no efficiency was set against a measured one."}, "notes": ["Strongest means of largest area. Widths aren't calculated, and a narrow line may stand taller.", "Only a few kinds of bond are examined in naming a mode's motion, so it may also stretch others.", "The remaining notes are on the crystal's structure and ground state.", "The gap in r²SCAN is typically 20 to 30% too narrow, by our tests."], "caution": "Some of these results are doubtful; see the notes after them.", "values": {"lines_allowed_by_symmetry": 48, "strongest_line_cm-1": 650, "strongest_line_percent_of_area": 14, "strongest_line_efficiency_1e-9_per_cm_per_sr": 9.2, "total_efficiency_1e-9_per_cm_per_sr": 67, "lines": [{"frequency_cm-1": 78, "symmetry": "Ag", "area_percent_of_strongest": 28, "kinetic_energy_and_motion": "Ba 97%"}, {"frequency_cm-1": 82, "symmetry": "Bg", "area_percent_of_strongest": 10, "kinetic_energy_and_motion": "Ba 88%"}, {"frequency_cm-1": 120, "symmetry": "Ag", "area_percent_of_strongest": 8, "kinetic_energy_and_motion": "Ba 94%"}, {"frequency_cm-1": 157, "symmetry": "Ag", "area_percent_of_strongest": 5, "kinetic_energy_and_motion": "O 65%, Al 34%"}, {"frequency_cm-1": 170, "symmetry": "Bg", "area_percent_of_strongest": 17, "kinetic_energy_and_motion": "O 65%, Al 32%"}, {"frequency_cm-1": 177, "symmetry": "Bg", "area_percent_of_strongest": 21, "kinetic_energy_and_motion": "O 78%, Al 18%"}, {"frequency_cm-1": 186, "symmetry": "Ag", "area_percent_of_strongest": 18, "kinetic_energy_and_motion": "O 84%"}, {"frequency_cm-1": 199, "symmetry": "Bg", "area_percent_of_strongest": 54, "kinetic_energy_and_motion": "O 70%, Al 28%"}, {"frequency_cm-1": 219, "symmetry": "Bg", "area_percent_of_strongest": "<1", "kinetic_energy_and_motion": "O 56%, Al 44%"}, {"frequency_cm-1": 226, "symmetry": "Ag", "area_percent_of_strongest": 9, "kinetic_energy_and_motion": "O 52%, Al 46%"}, {"frequency_cm-1": 227, "symmetry": "Bg", "area_percent_of_strongest": 3, "kinetic_energy_and_motion": "O 60%, Al 39%"}, {"frequency_cm-1": 247, "symmetry": "Ag", "area_percent_of_strongest": 21, "kinetic_energy_and_motion": "O 71%, Al 28%"}, {"frequency_cm-1": 276, "symmetry": "Ag", "area_percent_of_strongest": 35, "kinetic_energy_and_motion": "O 67%, Al 31%"}, {"frequency_cm-1": 277, "symmetry": "Bg", "area_percent_of_strongest": 8, "kinetic_energy_and_motion": "O 50%, Al 50%"}, {"frequency_cm-1": 280, "symmetry": "Bg", "area_percent_of_strongest": 4, "kinetic_energy_and_motion": "O 54%, Al 46%"}, {"frequency_cm-1": 302, "symmetry": "Ag", "area_percent_of_strongest": 7, "kinetic_energy_and_motion": "O 78%, Al 22%"}, {"frequency_cm-1": 322, "symmetry": "Bg", "area_percent_of_strongest": 21, "kinetic_energy_and_motion": "O 68%, Al 32%"}, {"frequency_cm-1": 352, "symmetry": "Ag", "area_percent_of_strongest": 18, "kinetic_energy_and_motion": "O 57%, Al 43%"}, {"frequency_cm-1": 354, "symmetry": "Bg", "area_percent_of_strongest": 2, "kinetic_energy_and_motion": "O 54%, Al 46%; stretches Al–O"}, {"frequency_cm-1": 365, "symmetry": "Ag", "area_percent_of_strongest": 1, "kinetic_energy_and_motion": "O 77%, Al 23%"}, {"frequency_cm-1": 385, "symmetry": "Ag", "area_percent_of_strongest": 2, "kinetic_energy_and_motion": "Al 55%, O 45%"}, {"frequency_cm-1": 401, "symmetry": "Bg", "area_percent_of_strongest": 2, "kinetic_energy_and_motion": "Al 70%, O 30%"}, {"frequency_cm-1": 416, "symmetry": "Ag", "area_percent_of_strongest": 24, "kinetic_energy_and_motion": "O 88%"}, {"frequency_cm-1": 429, "symmetry": "Bg", "area_percent_of_strongest": 7, "kinetic_energy_and_motion": "O 87%"}, {"frequency_cm-1": 442, "symmetry": "Ag", "area_percent_of_strongest": 5, "kinetic_energy_and_motion": "O 78%, Al 22%"}, {"frequency_cm-1": 449, "symmetry": "Bg", "area_percent_of_strongest": 4, "kinetic_energy_and_motion": "O 74%, Al 26%"}, {"frequency_cm-1": 477, "symmetry": "Bg", "area_percent_of_strongest": 2, "kinetic_energy_and_motion": "O 56%, Al 44%; stretches Al–O"}, {"frequency_cm-1": 477, "symmetry": "Ag", "area_percent_of_strongest": 77, "kinetic_energy_and_motion": "O 80%, Al 20%"}, {"frequency_cm-1": 517, "symmetry": "Ag", "area_percent_of_strongest": 14, "kinetic_energy_and_motion": "O 60%, Al 40%"}, {"frequency_cm-1": 526, "symmetry": "Ag", "area_percent_of_strongest": 28, "kinetic_energy_and_motion": "O 71%, Al 29%"}, {"frequency_cm-1": 530, "symmetry": "Bg", "area_percent_of_strongest": 3, "kinetic_energy_and_motion": "Al 64%, O 36%; stretches Al–O"}, {"frequency_cm-1": 549, "symmetry": "Bg", "area_percent_of_strongest": "<1", "kinetic_energy_and_motion": "O 68%, Al 32%"}, {"frequency_cm-1": 575, "symmetry": "Ag", "area_percent_of_strongest": 60, "kinetic_energy_and_motion": "O 73%, Al 27%; stretches Al–O"}, {"frequency_cm-1": 631, "symmetry": "Ag", "area_percent_of_strongest": 38, "kinetic_energy_and_motion": "O 51%, Al 49%; stretches Al–O"}, {"frequency_cm-1": 643, "symmetry": "Bg", "area_percent_of_strongest": 2, "kinetic_energy_and_motion": "Al 68%, O 32%; stretches Al–O"}, {"frequency_cm-1": 650, "symmetry": "Ag", "area_percent_of_strongest": 100, "kinetic_energy_and_motion": "O 89%"}, {"frequency_cm-1": 672, "symmetry": "Ag", "area_percent_of_strongest": 10, "kinetic_energy_and_motion": "Al 51%, O 49%; stretches Al–O"}, {"frequency_cm-1": 673, "symmetry": "Bg", "area_percent_of_strongest": 7, "kinetic_energy_and_motion": "O 61%, Al 39%; stretches Al–O"}, {"frequency_cm-1": 700, "symmetry": "Bg", "area_percent_of_strongest": 4, "kinetic_energy_and_motion": "O 77%, Al 23%; stretches Al–O"}, {"frequency_cm-1": 725, "symmetry": "Ag", "area_percent_of_strongest": 8, "kinetic_energy_and_motion": "O 67%, Al 33%; stretches Al–O"}, {"frequency_cm-1": 731, "symmetry": "Ag", "area_percent_of_strongest": 18, "kinetic_energy_and_motion": "O 61%, Al 39%; stretches Al–O"}, {"frequency_cm-1": 766, "symmetry": "Bg", "area_percent_of_strongest": 5, "kinetic_energy_and_motion": "O 80%, Al 20%; stretches Al–O"}, {"frequency_cm-1": 826, "symmetry": "Bg", "area_percent_of_strongest": "<1", "kinetic_energy_and_motion": "O 81%, Al 19%; stretches Al–O"}, {"frequency_cm-1": 830, "symmetry": "Ag", "area_percent_of_strongest": 11, "kinetic_energy_and_motion": "O 83%, Al 17%; stretches Al–O"}, {"frequency_cm-1": 852, "symmetry": "Ag", "area_percent_of_strongest": 10, "kinetic_energy_and_motion": "O 72%, Al 28%; stretches Al–O"}, {"frequency_cm-1": 857, "symmetry": "Bg", "area_percent_of_strongest": "<1", "kinetic_energy_and_motion": "O 74%, Al 26%; stretches Al–O"}, {"frequency_cm-1": 893, "symmetry": "Bg", "area_percent_of_strongest": "<1", "kinetic_energy_and_motion": "O 80%, Al 20%; stretches Al–O"}, {"frequency_cm-1": 915, "symmetry": "Ag", "area_percent_of_strongest": 3, "kinetic_energy_and_motion": "O 79%, Al 21%; stretches Al–O"}], "optical_modes_by_where_symmetry_allows_them": {"Raman": "25Ag + 23Bg", "infrared": "23Au + 28Bu"}, "mean_electronic_permittivity": 3.01}, "structure": {"cell": {"a": 15.6, "b": 11.344, "c": 4.956, "beta": 107.66}, "sites": [["Ba", "2a", 0, 0, 0], ["Ba", "4i", 0.2785, 0, 0.2527], ["Al", "4h", 0, 0.366, 0.5], ["Al", "8j", 0.1359, 0.2888, 0.1656], ["Al", "8j", 0.1466, 0.14, 0.6609], ["Ge", "2b", 0, 0.5, 0], ["O", "4i", 0.1056, 0, 0.5364], ["O", "4i", 0.4376, 0, 0.6157], ["O", "8j", 0.0693, 0.3809, 0.8922], ["O", "8j", 0.0855, 0.2569, 0.4387], ["O", "8j", 0.138, 0.1526, 0.0039], ["O", "8j", 0.2392, 0.3572, 0.3091]], "relaxed_in": "r²SCAN", "starting_structure": "a guess, made by putting other elements into another crystal's structure, and relaxing or resizing it with learned potentials"}, "ground_state": {"method": "r²SCAN", "program": "dft", "energy_above_hull_meV_per_atom": 0, "magnetic_order": "none"}, "notes_on_the_results": {"notes": ["The line at 477 cm⁻¹ is 77% as strong as the strongest, so the calculation's error could make them change places.", "In the vibration at 650 cm⁻¹, with the largest move of an atom taken as 0.1 Å, the first-order changes of length include −0.03 to +0.04 Å for Al–O (1.74 to 1.98 Å long, and changing most at 1.92), −0.10 to −0.03 Å for Ge–O (1.86 to 1.91 Å long, and changing most at 1.86) and −0.02 to +0.07 Å for Ba–O (2.59 to 3.00 Å long, and changing most at 2.59).", "For the three strongest lines, the sites with at least 15% of the kinetic energy are: O2 (54%) and O3 (29%) in the Ag line at 650 cm⁻¹; O3 (23%), O2 (20%), O6 (18%) and O5 (17%) in the Ag line at 477 cm⁻¹; O2 (24%), O3 (21%) and Al1 (15%) in the Ag line at 575 cm⁻¹. An element's sites are numbered in the structure's order.", "A separate calculation of its harmonic spectrum, by frozen waves, found no imaginary mode at its own wavevectors."]}, "run_times": {"this_property": ["r²SCAN DFPT Γ-point phonons, permittivity and Born charges with their ground state (34 atoms, 24 k-points, further k-points of its own for the field's response): 62 s on 16 vCPUs (AMD EPYC).", "r²SCAN DFPT Raman tensors and χ⁽²⁾ with their ground state (34 atoms, 16 k-points, further k-points of its own for the field's response): 90 s on 16 vCPUs (Intel Xeon).", "Together these used 41 vCPU-minutes."]}}